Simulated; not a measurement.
{"formula": "Na3TcO5", "space_group": "P3_121", "property": "orbital make-up of the electronic states", "method": {"name": "r²SCAN, with Löwdin's projections of the states", "program": "our DFT code", "known_error": "In our tests on 61 crystals, our DFT code and VASP agreed within 0.05 eV on a centre and 1 point on a share nine times in ten, but another choice of orbitals often changes a share by 10 to 60% of itself, and typically moves a centre by 0.1 eV, or by 0.3 for an early metal's d and 0.7 for a metal's p."}, "notes": ["Our DFT code projects the states on free atoms' orbitals, made orthogonal by Löwdin's method, and our own script averages over energy, so counts and shares are approximate.", "A shell's centre is the mean energy of the middle 80% of its filled states, over all its element's atoms, and its marks are the means around their 10% and 90% points. Its count includes its share of the bonds, so a formally empty shell has one too.", "What a shell has below the lowest energy that is counted, as in the 2s bands of N, O and F, is left out, so its count can be short.", "Energies are from the valence-band top, and states are counted down to −12 eV. A shell may have gaps between its marks, so its centre is a mean and needn't be a level. Weight in a distant band can pull a mark far out, and the centre too.", "The shares of the highest filled and the lowest empty state are means over any states that are degenerate with them. Those within 0.3 eV can differ, since a flatter band nearby can outweigh that state.", "The rest of the states lies in shells that aren't named, such as most elements' outer s, or in no orbital, as between the atoms. Most metals' empty p shells aren't projected on, so their neighbours' counts and shares take in part of that weight.", "The remaining notes are on the crystal's structure and ground state.", "The gap in r²SCAN is typically 20 to 30% too narrow, by our tests."], "structure": {"cell": {"a": 5.473, "c": 13.531}, "sites": [["Na", "3a", 0.2753, 0, "1/3"], ["Na", "6c", 0.0779, 0.3781, 0.9176], ["Tc", "3b", 0.3791, 0, "5/6"], ["O", "3b", 0.7012, 0, "5/6"], ["O", "6c", 0.1649, 0.6625, 0.7705], ["O", "6c", 0.1639, 0.8361, 0.9407]], "relaxed_in": "r²SCAN", "starting_structure": "a guess, made by putting other elements into another crystal's structure, and relaxing or resizing it with learned potentials"}, "values": {"filled_shells": {"Tc 4d": {"electrons_per_atom": 4.2, "centre_eV": -5.01, "lower_mark_eV": -5.3, "upper_mark_eV": -4.6}, "O 2p": {"electrons_per_atom": 4.9, "centre_eV": -2.25, "lower_mark_eV": -5.1, "upper_mark_eV": -0.5}}, "shares_within_0.3_eV_of_the_valence_band_top_percent": {"O 2p": 99, "the rest": 1}, "shares_within_0.3_eV_of_the_conduction_band_bottom_percent": {"Tc 4d": 53, "O 2p": 42, "the rest": 6}, "shares_of_the_highest_filled_state_percent": {"O 2p": 99, "Tc 4d": 1, "the rest": 1}, "shares_of_the_lowest_empty_state_percent": {"Tc 4d": 54, "O 2p": 39, "the rest": 7}}, "ground_state": {"method": "r²SCAN", "program": "our DFT code", "energy_above_hull_meV_per_atom": 0, "magnetic_order": "none"}, "run_times": {"this_property": ["Our DFT code, r²SCAN single point with density of states (27 atoms, 108 k-points, 576-point k-mesh for the density of states): 86 s on 16 vCPUs (Intel Xeon)."]}}